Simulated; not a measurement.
{"title": "Diffusion of Pt through NiSi₂, as an interstitial", "series": ["Guests in NiSi₂, between the sites", "Pt in silicides, between the sites"], "method": "Plane-wave PAW DFT in our DFT code, in a neutral periodic cell of the ideal crystal, of fixed size, at 0 K, with no zero-point energy or spin–orbit coupling. The learned potential PET-MAD-S 1.6 proposed starting structures, and gives none of the values. r²SCAN relaxed them with quicker settings: a 2×2×2 k-mesh, a smearing of 0.2 eV, coarser grids, larger cores for a host's late metals, and plane waves that fade out around 390 eV. r²SCAN's energies are single points at those structures, on a 5×5×5 mesh (interpolated from a coarser one) with that cutoff at 570 eV and a search for lower electronic and magnetic states, and are extrapolated from a smearing of 0.1 eV to none. PBEsol, RPBE and optB86b-vdW gave single points on the coarse mesh, with spin only where r²SCAN has moments and with those structures stretched to each one's own lattice, and take r²SCAN's correction for the mesh.", "search": "The potential found 27 forms and tried 118 paths between them. r²SCAN then made 27 relaxations, screened the saddles that could matter by single points, and made 5 climbing-image elastic bands, from bent starts. No saddle's vibrations were calculated. The search lets the guest push out a host atom that stays near, but adds no other defect to the ideal crystal. This is diffusion through the perfect lattice, while in a real film grain boundaries are often much faster.", "definitions": "The migration barrier is the highest saddle of the lowest path found on which the guest can travel without end, over the defect's lowest form. The highest saddle over the guest's own element is the solution energy plus the barrier. The guest comes from face-centred cubic Pt. A relaxation volume is by how much the defect would swell a free crystal, and directions are on the conventional cell's three axes.", "known_errors": "Interstitials' barriers in compounds haven't been checked against measurements. In tests, a final mesh 1.6 times as dense moved 9 barriers by 0.01 eV on average (0.4% of their size, and 0.03 eV at most), and 21 vacancies' formation energies by 0.03 eV on average (1.4% of their size, and 0.13 eV at most). Cells of twice the size moved 14 barriers by 0.09 eV on average (3.0% of their size, and 0.39 eV at most), and 12 vacancies' formation energies by 0.07 eV on average (2.3% of their size, and 0.29 eV at most). VASP in our DFT code's place moved 7 barriers by 0.01 eV on average (0.3% of their size, and 0.02 eV at most), and 4 vacancies' formation energies by 0.01 eV on average (0.3% of their size, and 0.02 eV at most). The search can miss a lower path or form. Of 53 routes that a test searched again, twice as hard and with other potentials, 4 ended with a saddle or a resting form over 0.1 eV lower, and 2 with one that much higher, by up to 23% of the barrier. ", "host": {"name": "NiSi₂", "structure": "fluorite", "space_group": "Fm-3m (225)", "r²SCAN lattice constants, Å": [5.386, 5.386, 5.386], "r²SCAN bulk modulus, GPa": 161, "supercell": "192 sites, at least 15.23 Å from their images", "formation energy, eV per atom": {"r²SCAN": -0.35, "PBEsol": -0.45, "RPBE": -0.31, "optB86b-vdW": -0.33}, "r²SCAN mean Bader charges, e": {"Ni": -0.97, "Si": 0.49}, "r²SCAN chemical potentials, in eV from the pure elements'": {"Ni-rich (where Si vacancies cost nothing)": {"Ni": -0.71, "Si": -0.17}, "Si-rich": {"Ni": -1.05, "Si": 0.0}}}, "values": {"migration barrier, eV": {"r²SCAN": 2.42, "PBEsol": 2.26, "RPBE": 2.1, "optB86b-vdW": 2.13}, "solution energy, eV": {"r²SCAN": 1.07, "PBEsol": 0.78, "RPBE": 0.74, "optB86b-vdW": 0.88}, "highest saddle over the guest's own element, eV": {"r²SCAN": 3.49, "PBEsol": 3.04, "RPBE": 2.84, "optB86b-vdW": 3.01}, "directions": "That barrier is for travel in all three dimensions.", "agreement": "r²SCAN, PBEsol, RPBE and optB86b-vdW put the migration barrier from 2.10 to 2.42 eV, a spread of 13% of r²SCAN's value."}, "rates": {"about": "Each is log₁₀ of a rate in s⁻¹, as ν exp(−E/kT) with that functional's energy. ν is 1.8 THz, the frequency in a sine-shaped well of the limiting hop's r²SCAN height, length and mass. That leaves out the entropy and the number of equivalent hops, which can add two or more decades, and an error of 0.1 eV is 0.75 decades at 400 °C.", "one interstitial's passages over the highest saddle": {"100 °C": {"r²SCAN": -20.4, "PBEsol": -18.3, "RPBE": -16.1, "optB86b-vdW": -16.5}, "400 °C": {"r²SCAN": -5.8, "PBEsol": -4.7, "RPBE": -3.4, "optB86b-vdW": -3.7}, "800 °C": {"r²SCAN": 0.9, "PBEsol": 1.6, "RPBE": 2.4, "optB86b-vdW": 2.3}}}, "the lowest form, in r²SCAN": {"form": "The guest is on a site of Ni, 0.05 Å from its centre. An atom of Ni (2.8 Å from the guest) lies off the sites, 2.36 Å from an atom of Si.", "guest's nearest atoms' distances, Å": {"Si": [2.44, 2.44, 2.44, 2.44, 2.5, 2.5, 2.5, 2.5], "Ni": [2.82]}, "guest's Bader charge, e": -2.17, "guest's Bader volume, Å³": 22.4, "guest's moment, μB": 0.0, "relaxation volume, Å³": 15.9, "atoms around the guest (x y z from it, Å)": "Si -1.38 -1.42 -1.42; Si -1.38 -1.42 1.42; Si -1.38 1.42 -1.42; Si -1.38 1.42 1.42; Si 1.43 -1.45 1.45; Si 1.43 -1.45 -1.45; Si 1.43 1.45 1.45; Si 1.43 1.45 -1.45; Ni 2.82 0.02 -0.01"}, "the highest saddle, in r²SCAN": {"on a hop in which": "the guest moves 2.24 Å and an atom of Si moves 1.89 Å", "guest's nearest atoms' distances, Å": {"Si": [2.28, 2.33, 2.33, 2.44, 2.76, 2.81, 2.81], "Ni": [2.5, 2.55, 2.55]}, "guest's Bader charge, e": -1.66, "guest's Bader volume, Å³": 19.2, "guest's moment, μB": 0.0, "relaxation volume, Å³": 20.7, "atoms around the guest (x y z from it, Å)": "Si -0.20 1.60 -1.61; Si -0.91 0.96 1.92; Si -0.91 -1.92 -0.96; Si 2.06 0.92 -0.93; Ni -2.37 -0.57 0.57; Ni 0.62 2.41 0.56; Ni 0.62 -0.57 -2.41; Si -0.87 -1.86 1.85; Si 1.92 0.91 1.83; Si 1.92 -1.84 -0.91; Si 1.89 -1.81 1.80; Ni 0.52 -0.46 3.16; Ni 0.52 -3.18 0.45; Ni 3.30 -0.46 0.46"}, "path": {"about": "Energies here are r²SCAN's with the quicker settings, over form A, which is the lowest with the final ones. These hops can be repeated without end, and each round advances the guest by 1.9 Å along [1 1 0] on average.", "forms": {"A": {"energy, eV": 0.0, "form": "The guest is on a site of Ni, 0.05 Å from its centre. An atom of Ni (2.8 Å from the guest) lies off the sites, 2.36 Å from an atom of Si."}, "B": {"energy, eV": 1.65, "form": "The guest lies off the sites, 2.33 Å from the nearest."}, "C": {"energy, eV": 1.7, "form": "The guest is on a site of Si, 0.34 Å from its centre. An atom of Si lies off the sites, 2.29 Å from the guest."}}, "hops": [{"from": "B", "to": "C", "in which": "the guest moves 2.24 Å and an atom of Si moves 1.89 Å", "top, eV": 2.4}, {"from": "C", "to": "B", "in which": "the guest moves 2.24 Å and an atom of Si moves 1.89 Å", "top, eV": 2.4}]}, "run_times": ["r²SCAN relaxation of the perfect supercell, in our DFT code (192 atoms): 103 s on 16 vCPUs (AMD EPYC).", "r²SCAN single points at the full cutoff, on the fine mesh with a search for lower electronic states, and on the coarse mesh, in our DFT code, 3 runs (192 to 193 atoms): 72 to 102 s each on one H100.", "single points in PBEsol, RPBE, optB86b-vdW, in our DFT code, 2 runs (192 to 193 atoms): 13 to 22 s each on one H100.", "relaxations of a reference crystal or molecule in each functional, in our DFT code, 8 runs (1 to 8 atoms): 11 to 32 s each on 8 vCPUs (AMD EPYC, AMD EPYC 9755, Intel Xeon Platinum 8488C).", "a search for forms and paths with the learned potential PET-MAD-S 1.6, which only proposes structures, 2 runs (193 atoms): 6,362 to 8,032 s each on 16 vCPUs (AMD EPYC).", "a stretch of the search for the lowest path, which is many r²SCAN relaxations and elastic bands, in our DFT code (193 atoms): 351 s on one H100."]}